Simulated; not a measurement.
{"series": "NH₂ replaced by X (2.0 per nm², or 1/3 for each (1×1) cell of the unreconstructed face), on GaN(10-10), with one NH₂ on each top Ga and one H on each top N", "what_changes": "the halogen X", "about": "These values are gathered from the members' own records, and the series may have further members that aren't given here. A pair of members is compared in the methods that have both. The methods disagree on it if two put it in opposite orders, each by more than any stated margin, and it's otherwise too close to tell if one is within that margin. Signs are counted likewise. A percentage is null where the mean size is within the margin. Agreement between methods doesn't show that they're right.", "quantities": [{"quantity": "the mean energy of NH₂(surface) + HX(g) → X(surface) + NH₃(g), in eV", "methods_and_checks": ["r²SCAN+rVV10, on the lowest structures that a search on learned potentials and DFT's relaxations found. A mean or a change counts from the starting surface. RPBE, rev-vdW-DF2 and HSE06 are single points on the r²SCAN+rVV10 structures and lattice, and of those only rev-vdW-DF2 has dispersion. The cell keeps the untreated lattice, so a modified layer can be strained. Energies have no zero-point, thermal or spin–orbit terms, and none is a barrier. These values haven't been checked against measurements."], "members": [{"member": "F", "note": "The added atoms lie on the surface, and break none of its back bonds.", "r²SCAN+rVV10": -0.97, "RPBE": -1.1, "rev-vdW-DF2": -0.91, "HSE06": -1.0}, {"member": "Cl", "note": "The added atoms lie on the surface, and break none of its back bonds.", "r²SCAN+rVV10": -1.15, "RPBE": -1.08, "rev-vdW-DF2": -1.1, "HSE06": -1.15}, {"member": "Br", "note": "The added atoms lie on the surface, and break none of its back bonds.", "r²SCAN+rVV10": -1.2, "RPBE": -1.07, "rev-vdW-DF2": -1.13, "HSE06": -1.17}], "agreement": {"margin": 0.03, "all methods": {"on_each_member's_sign": {"agree": 3, "disagree": 0}, "on_each_pair's_order": {"agree": 0, "disagree": 0, "too_close_to_tell": 3}}, "RPBE against r²SCAN+rVV10": {"on_each_member's_sign": {"agree": 3, "disagree": 0}, "on_each_pair's_order": {"agree": 0, "disagree": 0, "too_close_to_tell": 3}, "mean_difference": 0.0233, "mean_absolute_difference_as_percent_of_the_mean_size": 9.9, "mean_absolute_difference_in_changes_between_members_as_percent_of_their_mean_size": 113.0}, "rev-vdW-DF2 against r²SCAN+rVV10": {"on_each_member's_sign": {"agree": 3, "disagree": 0}, "on_each_pair's_order": {"agree": 2, "disagree": 0, "too_close_to_tell": 1}, "mean_difference": 0.06, "mean_absolute_difference_as_percent_of_the_mean_size": 5.4, "mean_absolute_difference_in_changes_between_members_as_percent_of_their_mean_size": 8.7}, "HSE06 against r²SCAN+rVV10": {"on_each_member's_sign": {"agree": 3, "disagree": 0}, "on_each_pair's_order": {"agree": 2, "disagree": 0, "too_close_to_tell": 1}, "mean_difference": 0.0, "mean_absolute_difference_as_percent_of_the_mean_size": 1.8, "mean_absolute_difference_in_changes_between_members_as_percent_of_their_mean_size": 26.1}}}, {"quantity": "the rise of the vacuum level over the slab's inside, in eV", "methods_and_checks": ["r²SCAN+rVV10, on the lowest structures that a search on learned potentials and DFT's relaxations found. A mean or a change counts from the starting surface. RPBE, rev-vdW-DF2 and HSE06 are single points on the r²SCAN+rVV10 structures and lattice, and of those only rev-vdW-DF2 has dispersion. The cell keeps the untreated lattice, so a modified layer can be strained. Energies have no zero-point, thermal or spin–orbit terms, and none is a barrier. These values haven't been checked against measurements."], "members": [{"member": "F", "r²SCAN+rVV10": 0.63, "RPBE": 0.6, "rev-vdW-DF2": 0.61, "HSE06": 0.65}, {"member": "Cl", "r²SCAN+rVV10": 0.83, "RPBE": 0.81, "rev-vdW-DF2": 0.8, "HSE06": 0.84}, {"member": "Br", "r²SCAN+rVV10": 0.86, "RPBE": 0.83, "rev-vdW-DF2": 0.82, "HSE06": 0.87}], "agreement": {"margin": 0.03, "all methods": {"on_each_member's_sign": {"agree": 3, "disagree": 0}, "on_each_pair's_order": {"agree": 2, "disagree": 0, "too_close_to_tell": 1}}, "RPBE against r²SCAN+rVV10": {"on_each_member's_sign": {"agree": 3, "disagree": 0}, "on_each_pair's_order": {"agree": 2, "disagree": 0, "too_close_to_tell": 1}, "mean_difference": -0.0267, "mean_absolute_difference_as_percent_of_the_mean_size": 3.4, "mean_absolute_difference_in_changes_between_members_as_percent_of_their_mean_size": 4.3}, "rev-vdW-DF2 against r²SCAN+rVV10": {"on_each_member's_sign": {"agree": 3, "disagree": 0}, "on_each_pair's_order": {"agree": 2, "disagree": 0, "too_close_to_tell": 1}, "mean_difference": -0.03, "mean_absolute_difference_as_percent_of_the_mean_size": 3.9, "mean_absolute_difference_in_changes_between_members_as_percent_of_their_mean_size": 8.7}, "HSE06 against r²SCAN+rVV10": {"on_each_member's_sign": {"agree": 3, "disagree": 0}, "on_each_pair's_order": {"agree": 2, "disagree": 0, "too_close_to_tell": 1}, "mean_difference": 0.0133, "mean_absolute_difference_as_percent_of_the_mean_size": 1.7, "mean_absolute_difference_in_changes_between_members_as_percent_of_their_mean_size": 4.3}}}]}